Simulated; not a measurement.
{"material": "amorphous Ge₄₀Si₂₀Se₃₁.₂S₈.₈", "family": "chalcogenide glasses", "design": {"Ge": 40, "As": 0, "Sb": 0, "Si": 20, "Ga": 0, "chalcogens": {"Se": 78, "S": 22}}, "nominal_atomic_percent": {"Ge": 40, "Si": 20, "Se": 31.2, "S": 8.8}, "method": "One small cell of this glass, which a learned potential quenched from the melt. r²SCAN-D3 in the DFT code relaxed the atoms without spin, in a cell whose volume the potential had set, and HSE06 was run on the result. A gap lies between a cell's highest filled and lowest empty levels at Γ. The gap without tail states leaves about four orbitals per hundred atoms out of each band. The formation energy is from the elements' crystals, with no correction. The quench is many orders of magnitude faster than any real melt's, and the glass has no hydrogen or pores, so a deposited film may be denser or lighter. This composition may crystallise or unmix when it is really melted. In tests r²SCAN-D3 lowered the potential's resting cells by 20 to 75 meV/atom, so the potential's structures are approximate.", "check_against_measurements": "None of these values has been checked against measurements.", "atoms_in_the_cell": {"Ge": 32, "S": 7, "Se": 25, "Si": 16}, "shows_crystalline_order": false, "formation_energy_ev_per_atom": -0.1, "r2scan_gap_ev": 0.403, "r2scan_gap_without_tail_states_ev": 1.359, "hse06_gap_ev": 0.641, "hse06_gap_without_tail_states_ev": 1.709, "relaxation": {"converged": true, "steps": 11, "energy_change_ev": -2.299, "largest_force_left_ev_per_angstrom": 0.029}, "structure_from_the_learned_potential": {"cubic_cell_side_angstrom": 12.82, "positions_angstrom": {"Ge": [[5.234, 12.522, 9.47], [7.233, 12.234, 11.158], [7.967, 4.672, 3.81], [1.028, 2.375, 1.679], [11.296, 11.532, 9.016], [1.541, 0.125, 8.318], [8.794, 12.292, 6.289], [1.915, 2.067, 3.989], [0.59, 3.085, 10.076], [4.45, 10.13, 9.278], [10.73, 0.807, 12.285], [12.472, 1.263, 7.05], [12.738, 0.664, 4.665], [12.521, 10.44, 12.422], [12.719, 7.147, 11.181], [8.591, 0.456, 3.976], [10.14, 0.757, 8.051], [0.074, 4.712, 12.028], [6.088, 9.338, 7.455], [11.514, 6.137, 3.997], [5.487, 9.732, 11.534], [9.646, 9.941, 5.858], [8.991, 1.099, 10.431], [8.867, 11.343, 2.226], [6.826, 2.247, 3.631], [10.846, 8.053, 2.423], [10.719, 1.683, 3.505], [4.443, 1.785, 4.512], [10.206, 11.282, 0.032], [0.772, 11.119, 10.046], [6.815, 12.533, 0.806], [4.894, 12.068, 4.667]], "S": [[9.656, 10.005, 9.323], [9.461, 6.782, 10.696], [0.135, 0.821, 11.321], [0.717, 11.632, 1.287], [10.988, 4.211, 0.435], [3.406, 12.215, 2.827], [1.304, 9.564, 4.159]], "Se": [[9.635, 4.52, 8.259], [11.901, 10.398, 6.814], [3.891, 9.747, 0.508], [3.57, 0.41, 12.234], [2.308, 7.556, 10.918], [6.422, 5.932, 8.739], [6.104, 7.449, 11.827], [11.37, 6.915, 6.259], [2.819, 11.906, 6.389], [3.049, 3.145, 10.108], [6.79, 2.071, 1.209], [1.941, 4.31, 0.646], [6.823, 2.599, 7.043], [12.678, 8.22, 0.703], [7.357, 9.361, 2.36], [7.578, 6.734, 5.195], [7.901, 5.585, 1.536], [1.097, 5.772, 3.995], [7.491, 2.992, 10.845], [1.956, 8.114, 7.344], [4.762, 9.245, 5.165], [0.038, 3.687, 7.061], [10.279, 3.959, 4.422], [3.581, 4.69, 6.433], [6.618, 11.828, 7.356]], "Si": [[8.724, 10.344, 11.218], [1.595, 4.028, 5.381], [12.556, 11.01, 4.574], [1.447, 0.498, 0.251], [4.477, 11.856, 1.038], [2.217, 9.224, 9.35], [9.204, 7.599, 6.553], [8.267, 8.11, 11.9], [8.626, 6.562, 8.674], [3.54, 1.439, 8.657], [7.507, 3.925, 8.779], [10.554, 10.137, 3.63], [11.421, 2.287, 1.27], [8.682, 7.752, 1.391], [2.635, 9.689, 5.836], [4.485, 2.606, 6.769]]}}, "structure_relaxed_by_dft": {"cubic_cell_side_angstrom": 12.82, "positions_angstrom": {"Ge": [[5.162, 12.531, 9.553], [6.997, 11.721, 11.313], [8.077, 4.615, 3.734], [1.131, 2.508, 1.707], [11.218, 11.375, 8.983], [1.494, 0.057, 8.676], [8.727, 12.361, 6.457], [1.926, 1.953, 4.003], [0.444, 3.273, 10.15], [4.374, 10.161, 9.181], [10.738, 1.027, 12.298], [12.489, 1.287, 7.243], [12.747, 0.721, 4.794], [12.631, 10.489, 12.543], [12.686, 7.353, 11.361], [8.611, 0.512, 4.065], [10.164, 0.697, 8.253], [0.172, 4.911, 12.142], [6.068, 9.548, 7.382], [11.62, 6.162, 4.123], [5.42, 9.717, 11.329], [9.461, 9.95, 5.907], [8.777, 0.993, 10.494], [8.922, 11.267, 2.041], [6.741, 2.196, 3.658], [10.934, 8.045, 2.467], [10.765, 1.732, 3.549], [4.295, 1.281, 4.798], [10.35, 11.383, 12.714], [0.632, 10.818, 10.047], [6.859, 12.39, 0.895], [5.393, 11.91, 4.12]], "S": [[9.527, 9.89, 9.14], [9.505, 6.595, 10.533], [0.134, 1.079, 11.285], [0.778, 11.877, 1.241], [11.088, 4.374, 0.548], [3.502, 11.92, 2.791], [1.242, 9.78, 4.167]], "Se": [[9.504, 4.321, 8.064], [11.779, 10.302, 6.751], [3.739, 9.784, 0.187], [3.72, 0.654, 12.313], [2.277, 7.324, 10.742], [6.374, 5.895, 8.602], [6.264, 7.532, 11.665], [11.418, 6.927, 6.376], [2.615, 12.03, 6.643], [2.932, 3.285, 10.292], [7.121, 1.967, 1.204], [1.97, 4.557, 0.886], [6.649, 2.568, 6.925], [0.135, 8.345, 1.028], [7.45, 9.29, 2.011], [7.84, 6.81, 4.859], [7.856, 5.5, 1.488], [1.179, 5.898, 4.19], [7.197, 2.867, 10.708], [1.957, 8.161, 7.247], [4.693, 9.557, 5.184], [0.065, 3.663, 7.032], [10.364, 3.96, 4.54], [3.596, 4.586, 6.32], [6.417, 12.035, 7.271]], "Si": [[8.905, 10.261, 11.167], [1.598, 3.948, 5.349], [12.449, 11.124, 4.621], [1.512, 0.735, 0.159], [4.455, 11.785, 0.941], [2.223, 9.103, 9.331], [9.217, 7.521, 6.539], [8.477, 8.01, 11.797], [8.612, 6.392, 8.572], [3.467, 1.529, 8.946], [7.36, 3.84, 8.674], [10.484, 10.164, 3.645], [11.539, 2.442, 1.348], [8.825, 7.579, 1.289], [2.523, 9.902, 5.893], [4.33, 2.468, 6.889]]}}, "run_times": ["a learned potential's quench at 0.5 K/ps in LAMMPS, 4 melts to a run, 4 runs (400 to 401 atoms): 5,323 to 5,681 s each on 4 vCPUs (Intel Xeon).", "a learned potential's quench of 6 small cells in LAMMPS (80 atoms): 245 s on 4 vCPUs (AMD EPYC).", "r²SCAN-D3 relaxation, 6 runs (80 atoms): 57 to 223 s each on 16 vCPUs (AMD EPYC, Intel Xeon).", "r²SCAN-D3 single point, 6 runs (80 atoms): 8 to 14 s each on 16 vCPUs (AMD EPYC).", "HSE06 single point, 6 runs (80 atoms): 30 to 41 s each on 16 vCPUs (AMD EPYC, Intel Xeon)."]}